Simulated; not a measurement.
{"formula": "Ge(BF4)2", "space_group": "C2", "property": "dielectric response", "method": {"name": "r²SCAN perturbation theory for the field, and r²SCAN+rVV10 finite displacements for the vibrations, at 0 K", "program": "dft", "known_error": "In our tests against measurements, in r²SCAN, electronic permittivities of main-group and closed-shell compounds were typically 4% too high (65 crystals), and static ones under 20 were 4% off (85, mostly measured at room temperature)."}, "notes": ["The indices and the reflectance, at normal incidence, hold well below the gap and above the vibrations, and the polarisability is by Clausius and Mossotti's relation. A single permittivity is a mean over directions, and the single index and the reflectance follow from the mean electronic permittivity. The principal indices are listed lowest first, and the birefringence is their spread.", "Tensors have x along a and y in the plane of a and b, and a Born tensor is that of the atom at its site's listed position, with a row for each direction of the field. An element's sites are numbered in the structure's order.", "The listed frequencies are harmonic, at Γ and transverse, with each degenerate set given once. Stability away from Γ wasn't calculated.", "The static permittivity is for a cell that keeps its shape, so it leaves out any part from a piezoelectric strain.", "The remaining notes are on the crystal's structure and ground state.", "The gap of a halide in r²SCAN+rVV10 is typically 25 to 35% too narrow, by our tests."], "values": {"static_permittivity": 11.7, "electronic_permittivity": 2.22, "ionic_permittivity": 9.51, "refractive_index": 1.49, "principal_refractive_indices": [1.45, 1.501, 1.52], "birefringence": 0.07, "reflectance_below_the_gap": 0.039, "electronic_polarisability_Å3_per_formula_unit": 8.82, "static_permittivity_tensor": [[20.1, 0, -3.15], [0, 5.31, 0], [-3.15, 0, 9.78]], "electronic_permittivity_tensor": [[2.3, 0, -0.02], [0, 2.1, 0], [-0.02, 0, 2.27]], "born_charges_e": [{"site": "Ge", "mean": 2.93, "tensor": [[3.11, 0, -0.23], [0, 2.65, 0], [-0.25, 0, 3.05]]}, {"site": "B", "mean": 2.56, "tensor": [[2.69, -0.39, 0.03], [-0.39, 2.16, -0.22], [0.04, 0.18, 2.82]]}, {"site": "F1", "mean": -1.12, "tensor": [[-1.34, -0.53, -0.68], [-0.55, -1.06, -0.51], [-0.67, -0.48, -0.97]]}, {"site": "F2", "mean": -0.83, "tensor": [[-0.87, -0.12, 0.1], [-0.09, -0.94, 0.13], [0.09, 0.11, -0.68]]}, {"site": "F3", "mean": -1.08, "tensor": [[-1.41, 0.36, 0.62], [0.26, -0.93, -0.21], [0.55, -0.26, -0.9]]}, {"site": "F4", "mean": -0.99, "tensor": [[-0.62, 0.05, 0.05], [0.02, -0.56, 0.28], [0.12, 0.13, -1.79]]}], "infrared_active_frequencies_cm-1": [75, 83, 91, 105, 113, 131, 135, 144, 166, 175, 199, 221, 341, 346, 369, 374, 488, 498, 509, 518, 522, 540, 685, 724, 846, 854, 1055, 1067, 1216, 1220], "permittivity_that_each_adds": [0.51, 3.15, 1.77, 1.17, 0.0, 0.03, 0.6, 0.21, 0.0, 0.03, 0.79, 0.27, 0.02, 0.0, 0.11, 0.05, 0.04, 0.03, 0.0, 0.05, 0.0, 0.03, 0.19, 0.01, 0.16, 0.04, 0.1, 0.06, 0.08, 0.03], "other_optical_frequencies_cm-1": [], "highest_polar_longitudinal_frequency_cm-1": 1306}, "structure": {"cell": {"a": 9.132, "b": 5.015, "c": 6.019, "beta": 112.21}, "sites": [["Ge", "2a", 0, 0, 0], ["B", "4c", 0.1973, 0.8234, 0.6903], ["F", "4c", 0.1269, 0.3123, 0.1818], ["F", "4c", 0.1367, 0.603, 0.7552], ["F", "4c", 0.1498, 0.0577, 0.7763], ["F", "4c", 0.1666, 0.8443, 0.4509]], "relaxed_in": "r²SCAN+rVV10", "starting_structure": "a guess, made by putting other elements into another crystal's structure, and relaxing or resizing it with learned potentials"}, "ground_state": {"method": "r²SCAN+rVV10", "program": "dft", "energy_above_hull_meV_per_atom": 1, "magnetic_order": "none"}, "notes_on_the_results": {"notes": ["Light that passes straight through the layers has indices of 1.450 and 1.515, which differ by 0.065.", "For a field straight across the layers the static permittivity is 9.78. Of the 9.51 that the ions add to the mean permittivity, 3.15 comes from the vibration at 83 cm⁻¹ (kinetic energy 57% F and 42% Ge), 1.77 from that at 91 cm⁻¹ (52% F and 41% Ge) and 1.17 from that at 105 cm⁻¹ (84% F and 14% Ge). The lowest vibration that adds 0.1 or more is at 75 cm⁻¹ (81% F and 18% Ge), and adds 0.51. The polar vibrations' mean frequency, weighted by what each adds and taken over inverse squares, is 100 cm⁻¹.", "The lowest optical vibration's kinetic energy is 81% F and 18% Ge, and the highest one's 78% B and 22% F."]}, "run_times": {"this_property": ["r²SCAN+rVV10 finite-difference Γ-point phonons with their ground state (11 atoms, 72 k-points): 78 s on 16 vCPUs (Intel Xeon).", "r²SCAN DFPT permittivity and Born charges with their ground state (11 atoms, 72 k-points, further k-points of its own for the field's response): 10 s on 16 vCPUs (AMD EPYC).", "Together these used 23 vCPU-minutes."]}}